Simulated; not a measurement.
{"title": "Ir dissolved in ordered TiAlN₂", "series": ["Guests in ordered TiAlN₂, between the sites", "Guests in ordered TiAlN₂, on the Al site", "Guests in ordered TiAlN₂, on the N site", "Guests in ordered TiAlN₂, on the Ti site", "Ir in conducting nitrides, between the sites", "Ir in conducting nitrides, on a metal's site", "Ir in conducting nitrides, on a non-metal's site"], "method": "Plane-wave PAW DFT in our DFT code, in a neutral periodic cell of the ideal crystal, of fixed size, at 0 K, with no zero-point energy or spin–orbit coupling. The learned potential PET-OMat-S 1.0 proposed starting structures, and gives none of the values. r²SCAN relaxed them with quicker settings: a 2×2×2 k-mesh, a smearing of 0.2 eV, coarser grids, larger cores for a host's late metals, and plane waves that fade out around 390 eV. r²SCAN's energies are single points at those structures, on a 6×6×6 mesh (interpolated from a coarser one) with that cutoff at 570 eV and a search for lower electronic and magnetic states, and are extrapolated from a smearing of 0.1 eV to none. PBEsol, RPBE and optB86b-vdW gave single points on the coarse mesh, with spin only where r²SCAN has moments and with those structures stretched to each one's own lattice, and take r²SCAN's correction for the mesh.", "definitions": "A solution energy is that of putting one guest atom in the crystal, and is positive where that costs energy. The guest comes from face-centred cubic Ir. A removed host atom joins its own pure element (hexagonal close-packed Ti; face-centred cubic Al; N₂ gas), so energies for different sites aren't for one equilibrium. A relaxation volume is by how much the defect would swell the crystal at a fixed shape (which the bulk modulus also assumes), from the cell's pressure. The strain energy is roughly what that swelling would take off the solution energy, and hasn't been taken off.", "known_errors": "These solution energies haven't been checked against measurements. In tests, a final mesh 1.6 times as dense moved 9 solution energies by 0.03 eV on average (0.9% of their size, and 0.06 eV at most). Cells of twice the size moved 15 solution energies by 0.05 eV on average (1.4% of their size, and 0.19 eV at most). VASP in our DFT code's place moved 9 solution energies by 0.01 eV on average (0.3% of their size, and 0.03 eV at most).", "host": {"name": "ordered TiAlN₂", "structure": "rock salt with its two metals in the γ-LiFeO₂ order, as a model of the random alloy", "space_group": "I4_1/amd (141)", "r²SCAN lattice constants, Å": [4.155, 4.155, 8.316], "r²SCAN bulk modulus, GPa": 278, "supercell": "128 sites, at least 11.75 Å from their images", "formation energy, eV per atom": {"r²SCAN": -1.56, "PBEsol": -1.51, "RPBE": -1.14, "optB86b-vdW": -1.54}, "r²SCAN mean Bader charges, e": {"Ti": 1.84, "Al": 2.54, "N": -2.19}}, "sites": {"on the Ti site": {"solution energy, eV": {"against pure Ti": {"r²SCAN": 5.76, "PBEsol": 5.61, "RPBE": 5.42, "optB86b-vdW": 5.64}}, "agreement": "r²SCAN, PBEsol, RPBE and optB86b-vdW put it from 5.42 to 5.76 eV, a spread of 6% of r²SCAN's value.", "in r²SCAN": {"guest's nearest atoms' distances, Å": {"N": [2.1, 2.1, 2.1, 2.1, 2.15, 2.15]}, "guest's Bader charge, e": 1.04, "guest's Bader volume, Å³": 12.5, "guest's moment, μB": 0.0, "relaxation volume, Å³": 1.4, "those distances in the perfect crystal, Å": {"N": [2.08, 2.08, 2.08, 2.08, 2.18, 2.18]}, "guest's distance from the site, Å": 0.0, "largest move of a host atom, Å": 0.04, "strain energy of the fixed cell, eV": 0.0, "atoms around the guest (x y z from it, Å)": "N 0.00 2.10 -0.10; N 0.00 -2.10 -0.10; N -2.10 0.00 0.10; N 2.10 0.00 0.10; N 0.00 0.00 -2.15; N 0.00 0.00 2.15; Al 2.08 2.08 0.00; Al 2.08 -2.08 0.00; Al -2.08 2.08 0.00; Al -2.08 -2.08 0.00; Al 0.00 -2.09 -2.08; Al 0.00 2.09 -2.08; Al 2.09 0.00 2.08; Al -2.09 0.00 2.08; Ti 2.10 0.00 -2.10; Ti 0.00 2.10 2.10; Ti -2.10 0.00 -2.10; Ti 0.00 -2.10 2.10"}}, "on the Al site": {"solution energy, eV": {"against pure Al": {"r²SCAN": 5.05, "PBEsol": 4.83, "RPBE": 4.72, "optB86b-vdW": 4.91}}, "agreement": "r²SCAN, PBEsol, RPBE and optB86b-vdW put it from 4.72 to 5.05 eV, a spread of 7% of r²SCAN's value.", "in r²SCAN": {"guest's nearest atoms' distances, Å": {"N": [2.09, 2.09, 2.14, 2.14, 2.14, 2.14]}, "guest's Bader charge, e": 0.99, "guest's Bader volume, Å³": 12.5, "guest's moment, μB": 0.0, "relaxation volume, Å³": 4.1, "those distances in the perfect crystal, Å": {"N": [1.98, 1.98, 2.08, 2.08, 2.08, 2.08]}, "guest's distance from the site, Å": 0.0, "largest move of a host atom, Å": 0.11, "strain energy of the fixed cell, eV": 0.01, "atoms around the guest (x y z from it, Å)": "N 0.00 0.00 2.09; N 0.00 0.00 -2.09; N 0.00 -2.13 0.14; N -2.13 0.00 -0.14; N 2.13 0.00 -0.14; N 0.00 2.13 0.14; Ti 0.00 -2.09 -2.04; Ti 2.07 -2.07 0.00; Ti 2.09 0.00 2.05; Ti -2.07 -2.07 0.00; Ti 2.07 2.07 0.00; Ti 0.00 2.10 -2.05; Ti -2.10 0.00 2.05; Ti -2.07 2.07 0.00; Al 0.00 -2.10 2.12; Al 2.10 0.00 -2.12; Al 0.00 2.10 2.11; Al -2.10 0.00 -2.12"}}, "on the N site": {"solution energy, eV": {"against pure N": {"r²SCAN": 9.0, "PBEsol": 8.86, "RPBE": 7.69, "optB86b-vdW": 8.72}}, "agreement": "r²SCAN, PBEsol, RPBE and optB86b-vdW put it from 7.69 to 9.00 eV, a spread of 15% of r²SCAN's value.", "in r²SCAN": {"guest's nearest atoms' distances, Å": {"Al": [2.2, 2.21, 2.53], "Ti": [2.26, 2.34, 2.51], "N": [2.4, 2.72, 2.84]}, "guest's Bader charge, e": -1.92, "guest's Bader volume, Å³": 20.0, "guest's moment, μB": 0.0, "relaxation volume, Å³": 18.8, "those distances in the perfect crystal, Å": {"Al": [1.98, 2.08, 2.08], "Ti": [2.08, 2.08, 2.18]}, "guest's distance from the site, Å": 0.46, "largest move of a host atom, Å": 0.51, "strain energy of the fixed cell, eV": 0.27, "atoms around the guest (x y z from it, Å)": "Al 0.27 2.13 -0.47; Al 0.26 -0.70 2.08; Ti -2.18 -0.48 -0.34; Ti 2.27 -0.46 -0.30; N 0.12 1.76 1.63; Ti 0.11 -0.47 -2.46; Al 0.11 -2.51 -0.32; N -2.06 1.72 -0.43; N -2.06 -0.43 1.90; N 2.25 1.76 -0.43; N 0.11 1.74 -2.35; N 2.24 -0.44 1.93; Ti -1.92 1.63 1.72; N 0.11 -2.56 1.72; N -1.98 -0.41 -2.50; Ti 2.15 1.68 1.76; N -2.03 -2.50 -0.41; N 2.18 -0.40 -2.48; N 2.22 -2.49 -0.41; N 0.10 -2.49 -2.31"}}, "added, as an interstitial": {"solution energy, eV": {"r²SCAN": 9.4, "PBEsol": 9.39, "RPBE": 8.59, "optB86b-vdW": 9.16}, "agreement": "r²SCAN, PBEsol, RPBE and optB86b-vdW put it from 8.59 to 9.40 eV, a spread of 9% of r²SCAN's value.", "in r²SCAN": {"form": "The guest lies off the sites, 1.47 Å from the nearest.", "guest's nearest atoms' distances, Å": {"N": [1.96, 1.96, 2.39, 2.39], "Al": [2.18, 2.18], "Ti": [2.39, 2.39]}, "guest's Bader charge, e": -0.88, "guest's Bader volume, Å³": 16.5, "guest's moment, μB": 0.0, "relaxation volume, Å³": 28.7, "atoms around the guest (x y z from it, Å)": "N 1.44 -0.39 -1.27; N -1.44 -0.39 1.28; Al -1.47 -0.78 -1.41; Al 1.47 -0.78 1.41; N -1.08 1.77 -1.18; Ti 1.13 1.74 -1.18; Ti -1.13 1.74 1.19; N 1.08 1.77 1.18; Ti 1.01 -2.39 -0.98; Ti -1.00 -2.39 0.98; N -1.12 -2.62 -1.22; N 1.12 -2.62 1.22; N -1.06 -0.44 -3.15; N 1.06 -0.44 3.15; Ti 1.07 -0.43 -3.19; Ti -1.07 -0.43 3.19; N -3.23 -0.45 -0.97; N 3.23 -0.45 0.97; Al -3.25 -0.45 1.05; Al 3.25 -0.45 -1.04", "strain energy of the fixed cell, eV": 0.62}}}, "run_times": ["r²SCAN relaxation of the perfect supercell, in our DFT code (128 atoms): 61 s on 16 vCPUs (AMD EPYC).", "r²SCAN single points at the full cutoff, on the fine mesh with a search for lower electronic states, and on the coarse mesh, in our DFT code (128 atoms): 1,390 s on 16 vCPUs (Intel Xeon).", "single points in PBEsol, RPBE, optB86b-vdW, in our DFT code (128 atoms): 119 s on 8 vCPUs (AMD EPYC).", "relaxations of a reference crystal or molecule in each functional, in our DFT code, 10 runs (1 to 8 atoms): 6 to 370 s each on 8 vCPUs (AMD EPYC, Intel Xeon).", "a search for single sites' forms with the learned potential PET-OMat-S 1.0, which only proposes structures, 3 runs (128 atoms): 50 to 76 s each on 4 vCPUs (Intel Xeon).", "r²SCAN relaxations of one site, in our DFT code, 3 runs (128 atoms): 119 to 172 s each on 8 vCPUs (AMD EPYC 9755).", "r²SCAN single points at the full cutoff, on the fine mesh with a search for lower electronic states, and on the coarse mesh, in our DFT code, 6 runs (128 to 129 atoms): 42 to 82 s each on one H100.", "single points in PBEsol, RPBE, optB86b-vdW, in our DFT code, 4 runs (128 to 129 atoms): 11 to 20 s each on one H100.", "a search for forms and paths with the learned potential PET-OMat-S 1.0, which only proposes structures (129 atoms): 1,366 s on 8 vCPUs (AMD EPYC).", "a stretch of the search for the lowest path, which is many r²SCAN relaxations and elastic bands, in our DFT code (129 atoms): 423 s on one H100."]}